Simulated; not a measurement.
{"formula": "FrLiSnF6", "space_group": "P312", "property": "orbital make-up of the electronic states", "method": {"name": "r²SCAN, with Löwdin's projections of the states", "program": "our DFT code", "known_error": "In our tests on 61 crystals, our DFT code and VASP agreed within 0.05 eV on a centre and 1 point on a share nine times in ten, but another choice of orbitals often changes a share by 10 to 60% of itself, and typically moves a centre by 0.1 eV, or by 0.3 for an early metal's d and 0.7 for a metal's p."}, "notes": ["Our DFT code projects the states on free atoms' orbitals, made orthogonal by Löwdin's method, and our own script averages over energy, so counts and shares are approximate.", "A shell's centre is the mean energy of the middle 80% of its filled states, over all its element's atoms, and its marks are the means around their 10% and 90% points. Its count includes its share of the bonds, so a formally empty shell has one too.", "What a shell has below the lowest energy that is counted, as in the 2s bands of N, O and F, is left out, so its count can be short.", "Energies are from the valence-band top, and states are counted down to −12 eV, or −17 for Sn 5s. A shell may have gaps between its marks, so its centre is a mean and needn't be a level. Weight in a distant band can pull a mark far out, and the centre too.", "The shares of the highest filled and the lowest empty state are means over any states that are degenerate with them. Those within 0.3 eV can differ, since a flatter band nearby can outweigh that state.", "These states are calculated without spin–orbit coupling, which would split Sn 5p.", "The remaining notes are on the crystal's structure and ground state.", "Nearly all the compounds of Fr from which the hull is built are copies of like elements' compounds, so a missing competing phase is likelier than usual.", "The gap of a halide in r²SCAN is typically 25 to 35% too narrow, by our tests.", "With spin–orbit coupling a gap in r²SCAN is usually too narrow, so it needn't be nearer the real one than the gap without."], "caution": "Some of these results are doubtful; see the notes after them.", "values": {"filled_shells": {"Sn 5s": {"electrons_per_atom": 0.5, "centre_eV": -5.01, "lower_mark_eV": -5.1, "upper_mark_eV": -4.8}, "Sn 5p": {"electrons_per_atom": 0.7, "centre_eV": -2.65, "lower_mark_eV": -3.2, "upper_mark_eV": -1.8}, "F 2p": {"electrons_per_atom": 5.7, "centre_eV": -1.18, "lower_mark_eV": -3.1, "upper_mark_eV": -0.3}}, "shares_within_0.3_eV_of_the_valence_band_top_percent": {"F 2p": 89, "the rest": 11}, "shares_within_0.3_eV_of_the_conduction_band_bottom_percent": {"Sn 5s": 28, "F 2p": 16, "the rest": 56}, "shares_of_the_highest_filled_state_percent": {"F 2p": 81, "the rest": 18}, "shares_of_the_lowest_empty_state_percent": {"Sn 5s": 25, "F 2p": 14, "the rest": 61}}, "structure": {"cell": {"a": 5.381, "c": 6.751}, "sites": [["Fr", "1a", 0, 0, 0], ["Li", "1d", "1/3", "2/3", 0.5], ["Sn", "1f", "2/3", "1/3", 0.5], ["F", "6l", 0.3888, 0.0107, 0.6661]], "relaxed_in": "r²SCAN", "starting_structure": "a guess, made by putting other elements into another crystal's structure, with its cell estimated from like compounds, by learned potentials and a fit to DFT's volumes"}, "ground_state": {"method": "r²SCAN", "program": "our DFT code", "energy_above_hull_meV_per_atom": 30, "magnetic_order": "none"}, "notes_on_the_results": {"notes": ["The rest of the states lies in shells that aren't named, such as most elements' outer s, or in no orbital, as between the atoms. At the conduction-band bottom it is so large that the named shells are a poor description. Most metals' empty p shells aren't projected on, so their neighbours' counts and shares take in part of that weight."]}, "run_times": {"this_property": ["Our DFT code, r²SCAN single point with density of states (9 atoms, 144 k-points, 1,152-point k-mesh for the density of states): 9 s on 16 vCPUs (AMD EPYC)."]}}